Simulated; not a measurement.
{"material": "P-4m2 InGaSb₂(100) [zincblende (110)] on P4/nmm SnO(001)", "family": "junctions of semiconductors and insulators", "design": {"substrate": "SnO", "film": "InGaSb2", "fit": 1}, "method": "One abrupt interface between two stoichiometric slabs in vacuum, at 0 K, with the film strained to the substrate. Indices are on the axes of each space group's standard setting. Each crystal was relaxed beforehand in r²SCAN+rVV10 in VASP. The learned potential PET-MAD ranked its faces and endings, and with D3 chose the arrangement, and but for magnetic metals and some other magnets set the film's thinning and inner displacements and each slab's far face, which DFT holds as they are. r²SCAN+rVV10 in our DFT code (PAW, 480 eV, dipole correction) relaxed up to 6 Å on each side of the interface, and the same atoms of each slab alone, for up to three pairs of endings. The values are those of the pair with the highest work of separation less the cost of its two cuts, which is the potential's less what the bare slabs gain in DFT. Band edges are those of the unstrained bulk crystals in HSE06, plus any spin–orbit shift from r²SCAN in VASP, lined up by the atoms' potentials in each slab's middle, and followed to the interface along any field there.", "check_against_measurements": {"summary": "The valence offsets were compared with published measurements on 103 pairs, whatever face was measured, and the conduction offsets on 40, many of them derived from measured gaps. They were 0.91 and 0.93 eV off (root mean square). Half of the valence offsets were within 0.38 eV, but 19 missed by over 1 eV, and the worst by 3.9 eV. Sorted afterwards, those with a face that is said to be made neutral by a partly filled plane, or with a warning of a field, did no better than predicting no change, and those with a gap of over 6 eV were about 1.2 eV off. The work and the dipole are unchecked. About a fifth of the library was added after this comparison: most of its magnets, ordered alloys and semimetals, every crystal of over 24 atoms, and those with Pr, Nd or a noble gas.", "properties": {"valence offset": {"bar": "missed, with a mean error in a change of 0.92 eV, against a bar of 0.35 and 1.76 for predicting no change", "least_change_taken_as_resolved": "0.95 eV"}, "conduction offset": {"bar": "missed, with a mean error in a change of 0.70 eV, against a bar of 0.35 and 1.42 for predicting no change", "least_change_taken_as_resolved": "0.95 eV"}}}, "warnings": ["Under this face, InGaSb₂'s ordered cell has planes with unlike shares of In and Ga, where a random alloy's are alike. So its bare levels and the values belong to this ordering and ending, and needn't be the alloy's.", "InGaSb₂ is a small ordered cell, which stands for a crystal whose mixed atoms are usually disordered. Its gap and band edges may differ from a random one's by a few tenths of an eV.", "Nothing tests how far the two crystals would react in time, or whether this interface could be grown. Other faces, endings or oxygen contents can give very different values."], "caution": "Some of these results are doubtful; see the notes after them.", "substrate": {"formula": "SnO", "space_group": "P4/nmm", "lattice_lengths_A": [3.797, 3.797, 4.771], "face": "(001)", "cells_in_the_ending": 1, "outer_planes_before_relaxing": "Sn, O₂ at 1.2 Å, Sn at 2.3 Å", "on_the_relaxed_bare_face": "each element's outermost atom lies at a depth of 0.0 Å for Sn and 1.2 Å for O", "hse06_gap_eV": 0.24, "r2scan_rvv10_gap_without_spin_orbit_coupling_eV": -0.01, "spin_orbit_coupling_included": true, "bare_ionisation_energy_eV": 4.37, "bare_electron_affinity_eV": 4.13}, "film": {"formula": "InGaSb2", "space_group": "P-4m2", "lattice_lengths_A": [4.445, 4.445, 6.388], "face": "(100)", "cells_in_the_ending": 1, "outer_planes_before_relaxing": "InSb, GaSb at 2.2 Å", "on_the_relaxed_bare_face": "each element's outermost atom lies at a depth of 0.0 Å for Sb, 0.7 Å for In and 2.4 Å for Ga", "note": "The lattice lengths are the unstrained crystal's, and the bare levels the strained film's.", "hse06_gap_eV": 0.11, "r2scan_rvv10_gap_without_spin_orbit_coupling_eV": 0.06, "spin_orbit_coupling_included": true, "bare_ionisation_energy_eV": 4.45, "bare_electron_affinity_eV": 4.34}, "fit": "3 cells of InGaSb₂(100) on 6 of SnO(001), with [011] along [100], in 86.5 Å² and 180 atoms; the film is strained by +4.2% and −2.5% in the plane and +0.0% along its normal", "values": {"valence_offset_eV": 0.02, "conduction_offset_eV": -0.11, "work_of_separation_J_per_m2": 0.25, "shortest_distance_across_A": 3.55, "interface_dipole_eV": 0.1, "alignment": "between types I and II, as the two valence edges are nearly level"}, "standard_errors": {"work_of_separation_J_per_m2": 0.01, "valence_offset_eV": 0.22, "conduction_offset_eV": 0.22, "interface_dipole_eV": 0.2, "shortest_distance_across_A": 0.08}, "definitions": {"valence_offset_eV": "The film's valence edge less the substrate's.", "conduction_offset_eV": "The film's conduction edge less the substrate's.", "work_of_separation_J_per_m2": "The energy to part the interface into two relaxed slabs, with the film still strained.", "shortest_distance_across_A": "The shortest distance between an atom of the substrate and one of the film.", "interface_dipole_eV": "How far joining raises the film's levels against the substrate's, from where a common vacuum level puts them.", "standard_errors": "Rough allowances for tied endings, a field in a slab, charge in r²SCAN's bands or a semimetal's gap on the k-mesh. They aren't statistical, and leave out the method's own error."}, "search": ["the learned potential PET-MAD, with D3's dispersion, relaxed 32 placings of 2 pairs of endings, and has a work of separation of 0.20 J/m² for this one", "SnO ends, before relaxing and in one cell of its face, in Sn, O₂ at 1.2 Å, Sn at 2.3 Å", "InGaSb₂ ends, before relaxing and in one cell of its face, in InSb, GaSb at 2.2 Å", "InGaSb₂'s indices are on its ordered cell's axes, and its (100) is the (110) face of its parent zincblende"], "other_endings": ["in the same DFT with InGaSb₂ ending in GaSb, InSb at 2.2 Å, which ranks 0.02 J/m² behind: valence offset −0.14 eV, conduction offset −0.27 eV, dipole +0.09 eV and work of separation 0.23 J/m², with a bare ionisation energy of 4.60 eV for InGaSb₂ and Sb–Sn nearest across (its joined cell's furthest atom, of Ga, moved 0.71 Å; less sure, for charge in r²SCAN's own bands)", "another pair of endings ties with the first, in this ranking or in the potential's alone, so its values could have come first"], "bonding": "shortest distance across 3.55 Å (In–Sn, the film's atom first); contacts within 1.17 times their covalent radii and 0.7 Å of both atoms' shortest: none", "structure": {"cell_A": [[7.594, 0.0, 0.0], [0.0, 11.392, 0.0], [0.0, 0.0, 60.48]], "symbols": "Sn O O Sn Sn O O Sn Sn O O Sn Sn O O Sn Sn O O Sn Sn O O Sn Sn O O Sn Sn O O Sn Sn O O Sn Sn O O Sn Sn O O Sn Sn O O Sn Sn O O Sn Sn O O Sn Sn O O Sn Sn O O Sn Sn O O Sn Sn O O Sn Sn O O Sn Sn O O Sn Sn O O Sn Sn O O Sn Sn O O Sn Sn O O Sn Sn O O Sn Sn O O Sn Sn O O Sn Sn O O Sn Sn O O Sn Sn O O Sn Ga Sb In Sb Ga Sb In Sb Ga Sb In Sb Ga Sb In Sb Ga Sb In Sb Ga Sb In Sb Ga Sb In Sb Ga Sb In Sb Ga Sb In Sb Ga Sb In Sb Ga Sb In Sb Ga Sb In Sb Ga Sb In Sb Ga Sb In Sb Ga Sb In Sb", "substrate_atoms": 120, "positions_from_the_learned_potential_A": [[7.59, 1.9, 7.71], [7.59, 0.0, 8.87], [1.89, 1.9, 8.87], [1.89, 0.0, 10.02], [0.0, 1.9, 12.61], [0.0, 0.0, 13.76], [1.9, 1.9, 13.76], [1.9, 0.0, 14.91], [0.0, 1.9, 17.38], [0.0, 0.0, 18.53], [1.9, 1.9, 18.53], [1.9, 0.0, 19.68], [0.0, 1.9, 22.15], [0.0, 0.0, 23.3], [1.9, 1.9, 23.3], [1.9, 0.0, 24.46], [0.04, 1.87, 27.13], [0.04, 11.38, 28.3], [1.9, 1.96, 28.35], [1.94, 11.36, 29.41], [7.59, 5.7, 7.71], [7.59, 3.8, 8.87], [1.89, 5.7, 8.87], [1.89, 3.8, 10.02], [0.0, 5.7, 12.61], [0.0, 3.8, 13.76], [1.9, 5.7, 13.76], [1.9, 3.8, 14.91], [0.0, 5.7, 17.38], [0.0, 3.8, 18.53], [1.9, 5.7, 18.53], [1.9, 3.8, 19.68], [0.0, 5.7, 22.15], [0.0, 3.8, 23.3], [1.9, 5.7, 23.3], [1.9, 3.8, 24.46], [7.54, 5.69, 27.12], [7.55, 3.78, 28.23], [1.89, 5.7, 28.14], [1.86, 3.85, 29.47], [7.59, 9.5, 7.71], [7.59, 7.6, 8.87], [1.89, 9.5, 8.87], [1.89, 7.6, 10.02], [0.0, 9.49, 12.61], [0.0, 7.59, 13.76], [1.9, 9.49, 13.76], [1.9, 7.59, 14.91], [0.0, 9.49, 17.38], [0.0, 7.59, 18.53], [1.9, 9.49, 18.53], [1.9, 7.59, 19.68], [0.0, 9.49, 22.15], [0.0, 7.59, 23.3], [1.9, 9.49, 23.3], [1.9, 7.59, 24.46], [0.02, 9.51, 27.08], [7.58, 7.61, 28.22], [1.91, 9.43, 28.26], [1.89, 7.54, 29.37], [3.79, 1.9, 7.71], [3.79, 0.0, 8.87], [5.69, 1.9, 8.87], [5.69, 0.0, 10.02], [3.8, 1.9, 12.61], [3.8, 0.0, 13.76], [5.7, 1.9, 13.76], [5.7, 0.0, 14.91], [3.8, 1.9, 17.38], [3.8, 0.0, 18.53], [5.7, 1.9, 18.53], [5.7, 0.0, 19.68], [3.8, 1.9, 22.15], [3.8, 0.0, 23.3], [5.7, 1.9, 23.3], [5.7, 0.0, 24.46], [3.77, 1.93, 27.13], [3.74, 0.0, 28.15], [5.69, 1.86, 28.21], [5.66, 11.36, 29.39], [3.79, 5.7, 7.71], [3.79, 3.8, 8.87], [5.69, 5.7, 8.87], [5.69, 3.8, 10.02], [3.8, 5.7, 12.61], [3.8, 3.8, 13.76], [5.7, 5.7, 13.76], [5.7, 3.8, 14.91], [3.8, 5.7, 17.38], [3.8, 3.8, 18.53], [5.7, 5.7, 18.53], [5.7, 3.8, 19.68], [3.8, 5.7, 22.15], [3.8, 3.8, 23.3], [5.7, 5.7, 23.3], [5.7, 3.8, 24.46], [3.87, 5.66, 27.18], [3.83, 3.8, 28.41], [5.73, 5.67, 28.46], [5.75, 3.7, 29.43], [3.79, 9.5, 7.71], [3.79, 7.6, 8.87], [5.69, 9.5, 8.87], [5.69, 7.6, 10.02], [3.8, 9.49, 12.61], [3.8, 7.59, 13.76], [5.7, 9.49, 13.76], [5.7, 7.59, 14.91], [3.8, 9.49, 17.38], [3.8, 7.59, 18.53], [5.7, 9.49, 18.53], [5.7, 7.59, 19.68], [3.8, 9.49, 22.15], [3.8, 7.59, 23.3], [5.7, 9.49, 23.3], [5.7, 7.59, 24.46], [3.78, 9.47, 27.06], [3.83, 7.57, 28.26], [5.68, 9.56, 28.13], [5.71, 7.68, 29.44], [1.52, 3.14, 51.92], [6.9, 1.89, 52.77], [5.77, 2.89, 50.35], [3.12, 1.95, 50.19], [1.89, 2.89, 48.03], [7.04, 1.83, 48.03], [5.71, 2.93, 45.81], [3.08, 1.99, 45.81], [1.89, 2.89, 43.58], [7.04, 1.83, 43.59], [5.71, 2.93, 41.37], [3.08, 1.99, 41.36], [1.89, 2.89, 39.14], [7.04, 1.83, 39.15], [5.74, 2.9, 36.88], [3.09, 2.0, 36.93], [1.96, 2.86, 34.66], [7.09, 1.81, 34.63], [5.46, 3.12, 32.72], [2.94, 2.01, 32.34], [4.05, 6.93, 51.92], [1.83, 5.69, 52.77], [0.7, 6.69, 50.35], [5.65, 5.75, 50.19], [4.42, 6.69, 48.03], [1.97, 5.63, 48.03], [0.64, 6.73, 45.81], [5.61, 5.78, 45.81], [4.42, 6.69, 43.58], [1.97, 5.63, 43.59], [0.64, 6.73, 41.37], [5.61, 5.78, 41.36], [4.42, 6.69, 39.14], [1.97, 5.63, 39.15], [0.67, 6.73, 36.91], [5.63, 5.76, 36.97], [4.47, 6.65, 34.75], [2.01, 5.6, 34.68], [0.32, 6.93, 32.88], [5.37, 5.88, 32.4], [6.58, 10.73, 51.92], [4.36, 9.49, 52.77], [3.23, 10.49, 50.35], [0.59, 9.55, 50.19], [6.95, 10.49, 48.03], [4.5, 9.43, 48.03], [3.17, 10.52, 45.81], [0.54, 9.58, 45.81], [6.95, 10.49, 43.58], [4.5, 9.43, 43.59], [3.17, 10.52, 41.37], [0.54, 9.58, 41.36], [6.95, 10.49, 39.14], [4.5, 9.43, 39.15], [3.19, 10.54, 36.93], [0.55, 9.59, 36.93], [7.0, 10.46, 34.67], [4.56, 9.37, 34.74], [2.83, 10.7, 32.99], [0.34, 9.67, 32.32]], "relaxed_positions_A": [[7.59, 1.9, 7.71], [7.59, 0.0, 8.87], [1.89, 1.9, 8.87], [1.89, 0.0, 10.02], [0.0, 1.9, 12.61], [0.0, 0.0, 13.76], [1.9, 1.9, 13.76], [1.9, 0.0, 14.91], [0.0, 1.9, 17.38], [0.0, 0.0, 18.53], [1.9, 1.9, 18.53], [1.9, 0.0, 19.68], [0.0, 1.9, 22.15], [0.0, 0.0, 23.3], [1.9, 1.9, 23.3], [1.9, 0.0, 24.46], [0.03, 1.9, 27.01], [0.04, 11.39, 28.19], [1.9, 1.95, 28.24], [1.93, 11.38, 29.31], [7.59, 5.7, 7.71], [7.59, 3.8, 8.87], [1.89, 5.7, 8.87], [1.89, 3.8, 10.02], [0.0, 5.7, 12.61], [0.0, 3.8, 13.76], [1.9, 5.7, 13.76], [1.9, 3.8, 14.91], [0.0, 5.7, 17.38], [0.0, 3.8, 18.53], [1.9, 5.7, 18.53], [1.9, 3.8, 19.68], [0.0, 5.7, 22.15], [0.0, 3.8, 23.3], [1.9, 5.7, 23.3], [1.9, 3.8, 24.46], [7.55, 5.71, 27.01], [7.57, 3.79, 28.13], [1.89, 5.72, 28.06], [1.87, 3.86, 29.35], [7.59, 9.5, 7.71], [7.59, 7.6, 8.87], [1.89, 9.5, 8.87], [1.89, 7.6, 10.02], [0.0, 9.49, 12.61], [0.0, 7.59, 13.76], [1.9, 9.49, 13.76], [1.9, 7.59, 14.91], [0.0, 9.49, 17.38], [0.0, 7.59, 18.53], [1.9, 9.49, 18.53], [1.9, 7.59, 19.68], [0.0, 9.49, 22.15], [0.0, 7.59, 23.3], [1.9, 9.49, 23.3], [1.9, 7.59, 24.46], [0.01, 9.51, 26.99], [7.58, 7.62, 28.14], [1.92, 9.45, 28.15], [1.9, 7.57, 29.27], [3.79, 1.9, 7.71], [3.79, 0.0, 8.87], [5.69, 1.9, 8.87], [5.69, 0.0, 10.02], [3.8, 1.9, 12.61], [3.8, 0.0, 13.76], [5.7, 1.9, 13.76], [5.7, 0.0, 14.91], [3.8, 1.9, 17.38], [3.8, 0.0, 18.53], [5.7, 1.9, 18.53], [5.7, 0.0, 19.68], [3.8, 1.9, 22.15], [3.8, 0.0, 23.3], [5.7, 1.9, 23.3], [5.7, 0.0, 24.46], [3.77, 1.94, 27.02], [3.76, 0.02, 28.08], [5.7, 1.87, 28.1], [5.67, 11.39, 29.28], [3.79, 5.7, 7.71], [3.79, 3.8, 8.87], [5.69, 5.7, 8.87], [5.69, 3.8, 10.02], [3.8, 5.7, 12.61], [3.8, 3.8, 13.76], [5.7, 5.7, 13.76], [5.7, 3.8, 14.91], [3.8, 5.7, 17.38], [3.8, 3.8, 18.53], [5.7, 5.7, 18.53], [5.7, 3.8, 19.68], [3.8, 5.7, 22.15], [3.8, 3.8, 23.3], [5.7, 5.7, 23.3], [5.7, 3.8, 24.46], [3.85, 5.69, 27.06], [3.82, 3.81, 28.27], [5.72, 5.69, 28.31], [5.73, 3.74, 29.32], [3.79, 9.5, 7.71], [3.79, 7.6, 8.87], [5.69, 9.5, 8.87], [5.69, 7.6, 10.02], [3.8, 9.49, 12.61], [3.8, 7.59, 13.76], [5.7, 9.49, 13.76], [5.7, 7.59, 14.91], [3.8, 9.49, 17.38], [3.8, 7.59, 18.53], [5.7, 9.49, 18.53], [5.7, 7.59, 19.68], [3.8, 9.49, 22.15], [3.8, 7.59, 23.3], [5.7, 9.49, 23.3], [5.7, 7.59, 24.46], [3.79, 9.49, 26.96], [3.83, 7.59, 28.16], [5.68, 9.56, 28.07], [5.7, 7.68, 29.34], [1.53, 3.12, 51.9], [6.9, 1.87, 52.75], [5.78, 2.87, 50.33], [3.13, 1.93, 50.17], [1.9, 2.87, 48.01], [7.04, 1.81, 48.01], [5.72, 2.91, 45.79], [3.08, 1.97, 45.78], [1.9, 2.87, 43.56], [7.04, 1.81, 43.57], [5.72, 2.91, 41.35], [3.08, 1.97, 41.34], [1.9, 2.87, 39.12], [7.04, 1.81, 39.12], [5.74, 2.89, 36.87], [3.09, 1.98, 36.91], [1.96, 2.83, 34.65], [7.09, 1.77, 34.64], [5.43, 3.08, 32.8], [2.9, 1.99, 32.31], [4.06, 6.91, 51.9], [1.84, 5.67, 52.75], [0.71, 6.67, 50.33], [5.66, 5.73, 50.17], [4.43, 6.67, 48.01], [1.98, 5.61, 48.01], [0.65, 6.71, 45.79], [5.62, 5.76, 45.78], [4.43, 6.67, 43.56], [1.98, 5.61, 43.57], [0.65, 6.71, 41.35], [5.62, 5.76, 41.34], [4.43, 6.67, 39.12], [1.98, 5.61, 39.12], [0.67, 6.71, 36.89], [5.63, 5.74, 36.93], [4.48, 6.64, 34.72], [2.01, 5.57, 34.66], [0.34, 6.9, 32.87], [5.38, 5.84, 32.36], [6.59, 10.71, 51.9], [4.37, 9.47, 52.75], [3.24, 10.47, 50.33], [0.6, 9.53, 50.17], [6.96, 10.47, 48.01], [4.51, 9.41, 48.01], [3.18, 10.5, 45.79], [0.55, 9.56, 45.78], [6.96, 10.47, 43.56], [4.51, 9.41, 43.57], [3.18, 10.5, 41.35], [0.55, 9.56, 41.34], [6.96, 10.47, 39.12], [4.51, 9.41, 39.12], [3.19, 10.52, 36.91], [0.55, 9.56, 36.91], [7.0, 10.43, 34.66], [4.55, 9.36, 34.72], [2.84, 10.66, 32.96], [0.32, 9.64, 32.3]], "largest_force_eV_per_A": 0.033}, "notes_on_the_results": {"warnings": ["r²SCAN all but closes SnO's gap, so its edges are less sure.", "r²SCAN inverts InGaSb₂'s bands, at least with spin–orbit coupling, so its shifts are those of its p and s levels at Γ, which were told apart once beforehand. Its edges are less sure for that.", "In r²SCAN's narrower gaps the two crystals' bands overlap, so charge that passes between them may make the offsets too small."]}, "run_times": ["structure search with the learned potential PET-MAD and D3 (180 atoms): 315 s on 16 vCPUs (AMD EPYC).", "r²SCAN+rVV10 potentials and edges of a bulk crystal in our DFT code, 2 runs (4 atoms): 4 to 7 s each on 16 vCPUs (AMD EPYC, Intel Xeon).", "HSE06 band edges of a bulk crystal in our DFT code, 2 runs (4 atoms): 6 to 8 s each on 16 vCPUs (AMD EPYC).", "r²SCAN+rVV10 relaxation of a slab in our DFT code, 5 runs (60 to 180 atoms): 57 to 568 s each on 16 vCPUs (AMD EPYC).", "r²SCAN+rVV10 single point of a slab in our DFT code, 5 runs (60 to 180 atoms): 47 to 413 s each on 16 vCPUs (AMD EPYC)."]}